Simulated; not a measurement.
{"formula": "Hf2Mn5B4", "space_group": "Fmmm", "property": "Bader charges", "method": {"name": "r²SCAN, with Bader's analysis of the density", "program": "our DFT code", "known_error": "In our tests on over 100 crystals, our DFT code's and VASP's mean charges of an element differed by 0.01 e in the median, and by about 0.3 e at most, in perchlorates, where our DFT code's match a calculation with all the electrons."}, "notes": ["Sites are numbered by element in the order of the structure's list, and are given only where an element's atoms differ by 0.05 e or more.", "A Bader charge is not an oxidation state: in a salt it's usually smaller, and in an alloy it also counts how the atoms share the space.", "Our own script averages the atoms' charges, and gives any maximum of the density on a bond between two like atoms of a non-metal or metalloid to those atoms.", "Electrons between the atoms, as in an electride, count as an atom's unless the density has a maximum there.", "The values leave out spin–orbit coupling.", "The remaining notes are on the crystal's structure and ground state.", "r²SCAN can give a metal moments that are too large, or that the real one lacks, and can choose the wrong order."], "caution": "The crystal's structure or ground state is in some doubt; see the notes after the results.", "values": {"mean_charges_e": {"Hf": 1.68, "Mn": 0.16, "B": -1.04}, "charges_of_unlike_sites_e": {"Mn1": -0.23, "Mn2": 0.35, "Mn3": 0.18}, "mean_basin_volumes_Å3": {"Hf": 12.9, "Mn": 11.4, "B": 10.3}}, "structure": {"cell": {"a": 4.797, "b": 9.144, "c": 11.309}, "sites": [["Hf", "8i", 0, 0, 0.3582], ["Mn", "4a", 0, 0, 0], ["Mn", "8e", 0.25, 0.25, 0], ["Mn", "8f", 0.25, 0.25, 0.25], ["B", "16m", 0, 0.1162, 0.1461]], "relaxed_in": "r²SCAN", "starting_structure": "a guess, made by putting other elements into a known structure and scaling its cell"}, "ground_state": {"method": "r²SCAN", "program": "our DFT code", "energy_above_hull_meV_per_atom": 227, "magnetic_order": "antiferromagnetic"}, "notes_on_the_results": {"notes": ["The remaining notes are on the crystal's structure and ground state.", "The crystal's relaxation moved far from the starting structure."]}, "run_times": {"this_property": ["Our DFT code, r²SCAN single point with Bader charges (22 atoms, 360 k-points, spin-polarised): 65 s on 16 vCPUs (AMD EPYC)."]}}